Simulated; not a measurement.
{"reaction": "RhCl(PF3) + SiH4 → RhH(SiH3)Cl(PF3)", "what": "Oxidative addition in the gas: the metal inserts into the Si–H bond of SiH4.", "about": "One reaction of two uncharged molecules in the gas. The first is a precursor for atomic layer or chemical vapour deposition, a fragment of one or the product of its earlier exchanges, and the other a co-reactant, etchant, by-product or radical that it may meet. Such reactions run where doses overlap, and are only analogues of those on a surface. The reaction was listed by rule, so the same pair may react faster in another way, and its molecules may never have been made. Each is taken as a monomer, though some, such as BH3 and many of Al's, dimerise. Formulas show which atoms are joined, and no multiple bonds.", "method": {"program": "PySCF 2.15.1, in Gaussian basis sets with density fitting. Elements beyond Kr have scalar-relativistic core potentials, and lighter ones no relativity.", "search": "The learned potential OrbMol-v2 searched each molecule's shapes, conformers and spins. It sought the path from random guesses with the bonds half made, and by drawing the free molecules together, and followed each saddle down on both sides. Isomers of one complex are taken to interconvert freely.", "structures": "The lowest few forms of each molecule and the lowest path's saddles were relaxed in ωB97X-D3(BJ), in def2-TZVP with def2-SVP on C and H. So were that path's intermediates, and the reactants' complex and the deepest one where the potential binds them by over 34 kJ/mol, in one whole spin. That functional also gave the harmonic vibrations (by finite differences), the dipoles, the Mayer bond orders and the Hirshfeld charges, whose free atoms are spherical, spin-restricted Hartree–Fock ones.", "energies": "Single points on those structures in def2-TZVPD, with no counterpoise correction. ωB97M-V is the main method, and each molecule has the spin that is lowest in it. Open shells are unrestricted, and so is a singlet saddle, pair's complex or molecule with a partly filled d shell, where ωB97X-D3(BJ) finds that lower. Those states were tested for stability only in that functional, from which the others start. The d⁰ molecules of Cr, Ru and Os were tested too, unless a doubt says otherwise, but are taken as open shells only where all four functionals prefer that by 8 kJ/mol or more, since exact exchange favours it. Other singlet molecules are restricted and untested. r²SCAN has no exact exchange, and usually puts barriers too low. Spin–orbit coupling is left out, but for the levels of free O, OH and halogen atoms, which are from separate first-order PBE0 runs in our DFT code.", "CCSD(T)": "On restricted Hartree–Fock orbitals with a frozen core, in def2-TZVPP, plus MP2's change on going to def2-QZVPP. It isn't extrapolated to a complete basis. Transition metals' outer s and p shells, and the d shells of Ga to Br and In to I, are correlated in these valence bases with no counterpoise correction, which overbinds their saddles and complexes (by up to 26 kJ/mol, or 39%, in a few tests in MP2).", "thermal_terms": "Ideal gases at 1 bar, of rigid rotors with unscaled harmonic vibrations, each in one conformer. The entropy of modes under about 100 cm⁻¹ is damped by Grimme's formula. All the methods share these terms.", "rates": "Transition-state theory from the free reactants over each saddle, with Eckart's tunnelling. That is in series with their meeting, as hard spheres 5 Å across, and with the products' parting, by detailed balance with such a meeting (or for a single product, with its falling apart at kT/h). They're forward rates, in the limit of high pressure, with any complex in a steady state. An error of 10 kJ/mol changes one eightfold at 300 °C. The shared entropies' error can be tenfold too, and isn't in the spread."}, "known_errors": ["Against measurements on small molecules, ωB97M-V missed three of our five marks. Its reaction enthalpies are off by 7 kJ/mol on average (8%) in 27 cases with no transition metal, which passed, and by 20 (24%) in 14 with one, which missed. Its 16 rates of abstraction are off threefold on average, which passed. Its 12 other rates are off twentyfold, and their changes between like cases by 106%, which missed. The worst are its only two of transition metals: Ti(NMe2)4 with NH3 is ten million times too slow, for no known reason, and Fe(CO)4 with H2, which changes spin, 20,000 times too fast. Its 20 activation energies are off by 7 kJ/mol (42%), which missed. In that order CCSD(T), which lacks that Ti case, is off by 6%, 16%, elevenfold, eightfold and 21%. Four more cases have no calculated rate. Nearly all the rates are of silanes and germanes, and none is of Mo, W, Ru, Rh or Ir, nor of an exchange between centres, a silylation, an addition to an oxo or a transfer of O.", "In 47 random cases with a rate, most of them small, a separate search from other random starts gave one over ten times higher in 1 (2%), by 300,000 times, and over ten times lower in 2.", "DFT refines only the potential's lowest saddle for a stage, unless that fails. "], "molecules": {"RhCl(PF3)": {"spin": "triplet", "other_spins_over_it_kJ_mol": {"singlet, as one determinant that mixes spins (⟨S²⟩ is 0.83 in ωB97M-V), so the pure spin's gap can be twice this": {"ωB97M-V": 23.7, "PW6B95-D3(BJ)": 21.1, "PBE0-D3(BJ)": 24.2, "r²SCAN-D4": 28.0}}, "charges_e": ["Rh +0.35"], "dipole_D": 4.16, "symmetry_number": 3}, "SiH4": {"spin": "singlet", "reacting_bonds": ["Si–H 1.48 Å, order 0.96"], "charges_e": ["Si +0.29"], "dipole_D": 0.0, "symmetry_number": 12}, "RhH(SiH3)Cl(PF3)": {"spin": "singlet", "reacting_bonds": ["Rh–Si 2.28 Å, order 1.03", "Rh–H 1.51 Å, order 0.91"], "charges_e": ["Rh +0.21"], "dipole_D": 3.01, "symmetry_number": 1}}, "the_parted_bond_in_the_product": "Si–H 2.55 Å, order 0.06", "reaction_enthalpy_at_298_K_kJ_mol": {"ωB97M-V": -162.8, "PW6B95-D3(BJ)": -170.6, "PBE0-D3(BJ)": -179.3, "r²SCAN-D4": -210.7, "CCSD(T)": -197.5, "range": "47.9 kJ/mol, 26% of their mean size", "signs": "agree"}, "of_which_zero_point_kJ_mol": 8.3, "reaction_entropy_at_298_K_J_mol_K": -145.4, "ωB97M-V_reaction_free_energy_at_1_bar_kJ_mol": {"100 °C": -108.2, "200 °C": -93.5, "300 °C": -78.9, "400 °C": -64.6}, "paths": [{"whole_spin": "singlet", "tries": 64, "path": "The lowest found. A lower one may exist.", "stages": [{"no_barrier": "On the potential the free reactants can fall together into an intermediate with both the old and the new bonds with no barrier. ωB97X-D3(BJ) single points at 25 places on that approach, from +23 to -136 kJ/mol over those molecules in their lowest spins, show none over 4 kJ/mol, though one between two of them wouldn't show, and that functional and basis tend to bind more than ωB97M-V does."}, {"no_saddle_in_DFT": "The potential has one between an intermediate with both the old and the new bonds and the product. DFT converged one from it, but its descents didn't reach those minima."}]}, {"whole_spin": "triplet", "tries": 192, "path": "The lowest found. A lower one may exist.", "stages": [{"no_barrier": "On the potential the free reactants can fall together into an intermediate with both the old and the new bonds with no barrier. ωB97X-D3(BJ) single points at 23 places on that approach, from +1 to -71 kJ/mol over those molecules in their lowest spins, show none over 4 kJ/mol, though one between two of them wouldn't show, and that functional and basis tend to bind more than ωB97M-V does."}, {"saddle_between": "an intermediate with both the old and the new bonds and the product, by descents in DFT", "imaginary_mode_cm-1": "362i", "enthalpy_over_the_free_reactants_at_298_K_kJ_mol": {"ωB97M-V": 62.1, "PW6B95-D3(BJ)": 47.9, "PBE0-D3(BJ)": 35.1, "r²SCAN-D4": -5.9, "CCSD(T)": 41.3, "range": "68.0 kJ/mol, 177% of their mean size", "signs": "differ"}, "of_which_zero_point_kJ_mol": -2.2, "entropy_at_298_K_J_mol_K": -124.9, "parting": ["Si–H 3.49 Å, order 0.00"], "forming": ["Rh–Si 2.31 Å, order 1.00", "Rh–H 1.67 Å, order 0.85"], "charge_on_the_first_reactants_atoms_e": 0.07, "spin_on_them": 1.64, "structure_Å": "Rh 0.00 0.00 0.00; Cl -2.13 -0.71 0.12; F -0.20 3.27 -0.26; P 0.59 2.07 0.34; F 0.57 2.49 1.84; F 2.03 2.51 -0.04; Si -0.21 0.49 -2.24; H -0.46 -0.82 -2.90; H 1.08 -1.13 0.57; H 1.08 1.06 -2.70; H -1.30 1.45 -2.51"}], "lowest_complexes_found": [{"what": "an intermediate with both the old and the new bonds", "enthalpy_over_the_free_reactants_at_298_K_kJ_mol": {"ωB97M-V": -58.3, "PW6B95-D3(BJ)": -62.6, "PBE0-D3(BJ)": -69.8, "r²SCAN-D4": -86.5, "range": "28.2 kJ/mol, 41% of their mean size", "signs": "agree"}, "entropy_at_298_K_J_mol_K": -132.0, "parting": ["Si–H 1.56 Å, order 0.72"], "forming": ["Rh–Si 2.38 Å, order 0.58", "Rh–H 1.90 Å, order 0.27"], "other_bonds_between_the_two": ["Rh–H 1.90 Å, order 0.27"], "charge_on_the_first_reactants_atoms_e": -0.11, "spin_on_them": 1.77}]}], "rates": {"whole_spin": "singlet", "no_saddle": "The methods enter only by the reaction's free energy, so their agreement says nothing of the rate's error.", "°C": [100, 200, 300, 400], "log10_rate_constant_cm3_per_molecule_and_s": {"hard spheres": [-9.4, -9.3, -9.3, -9.3]}, "ωB97M-V_log10_chance_per_collision": [0.0, 0.0, 0.0, 0.0], "ωB97M-V_limited_at_300_°C_by": "the reactants' meeting, so this is only a ceiling, and the need to line up can make the real rate far lower"}, "doubts": ["A single product has to lose its energy in collisions, so at a reactor's low pressure the rate can be far lower, or the product may fall apart in another way.", "Some of these results are doubtful; see the notes after them."], "notes_on_the_results": {"doubts": ["A stage of the singlet path has no saddle in DFT, and its rate takes that stage to be no bottleneck.", "The rate is the singlet path's, which the reactants in their lowest spins can reach only by a change of spin. That crossing wasn't calculated, and can make it far slower.", "The triplet path, which the reactants enter with no crossing, gives a log10 rate constant of -18.3 at 300 °C in ωB97M-V, which is what would remain if they never crossed on the way in."]}, "run_times": ["search over shapes, conformers and spins, with the learned potential OrbMol-v2, 3 runs (5 to 11 atoms): 13 to 30 s each on 4 vCPUs (Intel Xeon).", "ωB97X-D3(BJ) relaxations and vibrations, and single points in four functionals, in PySCF (6 atoms): 1,642 s on 16 vCPUs (AMD EPYC).", "ωB97X-D3(BJ) relaxations and vibrations, and single points in four functionals, in PySCF (5 atoms): 24 s on 4 vCPUs (AMD EPYC).", "ωB97X-D3(BJ) relaxations and vibrations, and single points in four functionals, in PySCF (11 atoms): 911 s on 8 vCPUs (AMD EPYC).", "search for a reaction's path, with the learned potential OrbMol-v2, 3 runs (11 atoms): 215 to 361 s each on 16 vCPUs (AMD EPYC, Intel Xeon).", "ωB97X-D3(BJ) single points along a path, in PySCF, 2 runs (11 atoms): 1,339 to 2,257 s each on 8 vCPUs (AMD EPYC).", "ωB97X-D3(BJ) saddle search and vibrations, and single points in four functionals, in PySCF, 2 runs (11 atoms): 2,949 to 3,651 s each on 8 vCPUs (AMD EPYC).", "ωB97X-D3(BJ) relaxation of a complex, its vibrations, and single points in four functionals, in PySCF (11 atoms): 1,191 s on 8 vCPUs (AMD EPYC).", "CCSD(T) in a triple-zeta basis, and MP2 in that and a quadruple-zeta one, in PySCF (11 atoms): 7,887 s on 32 vCPUs (AMD EPYC).", "CCSD(T) in a triple-zeta basis, and MP2 in that and a quadruple-zeta one, in PySCF, 2 runs (6 to 11 atoms): 2,657 to 2,837 s each on 16 vCPUs (AMD EPYC).", "CCSD(T) in a triple-zeta basis, and MP2 in that and a quadruple-zeta one, in PySCF (5 atoms): 38 s on 4 vCPUs (AMD EPYC)."]}